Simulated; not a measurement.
{"formula": "LaIr3Al5", "space_group": "Pnma", "property": "plasma frequency and Fermi velocity", "method": {"name": "r²SCAN", "program": "The DFT code and BoltzTraP2 26.3.1", "known_error": "In our tests on 28 metals, its plasma frequencies missed the measured ones by 13% in the median and were mostly too high, most of all in the magnets Fe and FeSn, at 1.7 and 2.6 times the measured."}, "notes": ["BoltzTraP2 interpolated the bands from 1156 irreducible k-points. The sums over the Fermi surface are at 300 K, without spin–orbit coupling. The plasma frequency is Drude's, unscreened. All electrons are taken to have one mean free path λ, which isn't calculated. Correlations that make electrons heavier are left out."], "structure": {"cell": {"a": 19.824, "b": 4.091, "c": 7.484}, "sites": [["La", "4c", 0.1419, 0.25, 0.0939], ["Ir", "4c", 0.2214, 0.25, 0.5365], ["Ir", "4c", 0.4029, 0.25, 0.9432], ["Ir", "4c", 0.4324, 0.25, 0.3359], ["Al", "4c", 0.0202, 0.25, 0.3912], ["Al", "4c", 0.1061, 0.25, 0.659], ["Al", "4c", 0.2803, 0.25, 0.8412], ["Al", "4c", 0.3055, 0.25, 0.2419], ["Al", "4c", 0.4853, 0.25, 0.6401]], "relaxed_in": "r²SCAN", "starting_structure": "a guess, made by putting other elements into another crystal's structure, and relaxing or resizing it with learned potentials"}, "values": {"plasma_frequency_eV": 3.13, "rms_fermi_velocity_1e5_m_per_s": 3.94, "resistivity_times_mean_free_path_1e-16_ohm_m2": 21.1, "lowest_plasma_frequency_eV": 1.97, "highest_plasma_frequency_eV": 4.64, "resistivity_times_mean_free_path_along_best_axis_1e-16_ohm_m2": 9.87, "resistivity_times_mean_free_path_along_worst_axis_1e-16_ohm_m2": 49.4}, "ground_state": {"method": "r²SCAN", "program": "dft", "energy_above_hull_meV_per_atom": 6, "magnetic_order": "none"}, "notes_on_the_results": {"notes": ["The plasma frequency is 4.64 eV along b, 2.00 along a and 1.97 along c, with a root mean square of 3.13. On their own k-mesh, these sums have 0.41 states per eV and atom at the Fermi level.", "The resistivity times λ is 9.87 × 10⁻¹⁶ Ω m² along b, 48.3 along a and 49.4 along c, with a harmonic mean of 21.1."]}, "run_times": {"this_property": ["r²SCAN single point with band energies, 11 runs (36 atoms, 80 k-points): from 38 s (bands at 36 k-points) to 1.9 min (bands at 320 k-points) on 16 vCPUs, summing to 15 min.", "BoltzTraP2, band interpolation and Boltzmann transport, 5 runs (36 atoms, 16 bands): from 3 s (180 irreducible k-points) to 12 s (1,156 irreducible k-points) on 4 vCPUs (AMD EPYC), summing to 29 s.", "Together these used 3.9 vCPU-hours."]}}